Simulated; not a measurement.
{"material": "Cu2HfAl", "structure_type": "Heusler", "space_group": "Fm-3m (225)", "method": "Plane-wave PAW DFT, on a perfect, fully ordered crystal. r²SCAN, PBEsol and RPBE each relaxed it at 0 K within its space group, and searched its primitive cell for a lower electronic or magnetic state. Each keeps its own lattice. The main method is r²SCAN, whose lattice and moments any further method takes, with no such search. Spin–orbit coupling is left out unless it's named. The values are thermal means at 295 K over the interpolated bands' Fermi surface, of both spins. ρλ is the resistivity times the mean free path if every state has the same path, and at equal specularity and reflection a lower one usually means that walls and grain boundaries cost less. Its mean is that of the mean conductivity. The ballistic conductance is per area of the named plane. Sheets are counted in the double-zone scheme where the space group sticks bands together. These values have no lab check of their own.", "conventional_cell_by_method": {"r²SCAN": {"a_A": 6.1604}, "PBEsol": {"a_A": 6.1376}, "RPBE": {"a_A": 6.2708}}, "primitive_cell_in_r²SCAN": {"vectors_A": [[0.0, 3.0802, 3.0802], [3.0802, 0.0, 3.0802], [3.0802, 3.0802, 0.0]], "fractional_sites": [["Hf", 0.5, 0.5, 0.5], ["Al", 0.0, 0.0, 0.0], ["Cu", 0.25, 0.25, 0.25], ["Cu", 0.75, 0.75, 0.75]]}, "by_method": {"r²SCAN": {"rho_lambda_1e-16_ohm_m2": 11.8, "ballistic_conductance_1e15_S_m2": {"(001)": 0.589, "(110)": 0.629, "(111)": 0.672, "mean over all planes": 0.634}, "area_of_both_spins_per_A2": 25.9, "mean_speed_1e5_m_s": 8.2, "states_per_eV_and_atom": 0.286}, "PBEsol": {"rho_lambda_1e-16_ohm_m2": 11.6, "ballistic_conductance_1e15_S_m2": {"(001)": 0.602, "(110)": 0.64, "(111)": 0.68, "mean over all planes": 0.644}, "area_of_both_spins_per_A2": 26.3, "mean_speed_1e5_m_s": 7.71, "states_per_eV_and_atom": 0.305}, "RPBE": {"rho_lambda_1e-16_ohm_m2": 12.1, "ballistic_conductance_1e15_S_m2": {"(001)": 0.58, "(110)": 0.616, "(111)": 0.655, "mean over all planes": 0.62}, "area_of_both_spins_per_A2": 25.3, "mean_speed_1e5_m_s": 7.57, "states_per_eV_and_atom": 0.319}, "r²SCAN with spin–orbit coupling": {"rho_lambda_1e-16_ohm_m2": 11.8, "ballistic_conductance_1e15_S_m2": {"(001)": 0.589, "(110)": 0.629, "(111)": 0.673, "mean over all planes": 0.634}, "area_of_both_spins_per_A2": 25.9, "mean_speed_1e5_m_s": 8.16, "states_per_eV_and_atom": 0.287}, "LAK": {"rho_lambda_1e-16_ohm_m2": 11.9, "ballistic_conductance_1e15_S_m2": {"(001)": 0.582, "(110)": 0.624, "(111)": 0.669, "mean over all planes": 0.63}, "area_of_both_spins_per_A2": 25.7, "mean_speed_1e5_m_s": 8.39, "states_per_eV_and_atom": 0.277}, "TASK": {"rho_lambda_1e-16_ohm_m2": 11.9, "ballistic_conductance_1e15_S_m2": {"(001)": 0.584, "(110)": 0.625, "(111)": 0.671, "mean over all planes": 0.632}, "area_of_both_spins_per_A2": 25.7, "mean_speed_1e5_m_s": 8.81, "states_per_eV_and_atom": 0.265}, "HSE06": {"rho_lambda_1e-16_ohm_m2": 11.9, "ballistic_conductance_1e15_S_m2": {"(001)": 0.584, "(110)": 0.625, "(111)": 0.666, "mean over all planes": 0.629}, "area_of_both_spins_per_A2": 25.7, "mean_speed_1e5_m_s": 9.4, "states_per_eV_and_atom": 0.247}}, "mean_rho_lambda": {"range_across_methods_as_percent_of_their_mean": 3.8, "over_copper's_in_the_same_functional": {"r²SCAN": 1.8, "PBEsol": 1.79, "RPBE": 1.75, "r²SCAN with spin–orbit coupling": 1.8, "LAK": 1.81, "TASK": 1.81, "HSE06": 1.81}}, "sheets_in_r²SCAN_at_0_K_with_at_least_1_percent_of_the_area": [{"copies": 1, "form": "open", "percent_of_the_area": 100.0, "mean_speed_1e5_m_s": 8.18}], "percent_of_the_projected_states_within_0.1_eV_of_the_Fermi_level_in_r²SCAN": {"Hf s": 6, "Hf p": 1, "Hf d": 51, "Al s": 1, "Al p": 16, "Cu s": 5, "Cu p": 6, "Cu d": 16}, "run_times": ["r²SCAN relaxation of the crystal, with a search for lower electronic states, in the DFT code (4 atoms): 19 s on 32 vCPUs (AMD EPYC).", "PBEsol relaxation of the crystal, with a search for lower electronic states, in the DFT code (4 atoms): 28 s on 32 vCPUs (Intel Xeon).", "RPBE relaxation of the crystal, with a search for lower electronic states, in the DFT code (4 atoms): 20 s on 32 vCPUs (Intel Xeon).", "r²SCAN Fermi surface, in the DFT code (4 atoms): 15 s on 16 vCPUs (AMD EPYC).", "PBEsol Fermi surface, in the DFT code (4 atoms): 10 s on 16 vCPUs (AMD EPYC).", "RPBE Fermi surface, in the DFT code (4 atoms): 16 s on 16 vCPUs (Intel Xeon).", "r²SCAN with spin–orbit coupling Fermi surface, in the DFT code (4 atoms): 19 s on 16 vCPUs (AMD EPYC).", "LAK Fermi surface, in the DFT code (4 atoms): 14 s on 16 vCPUs (Intel Xeon).", "TASK Fermi surface, in the DFT code (4 atoms): 11 s on 16 vCPUs (AMD EPYC).", "HSE06 Fermi surface, in the DFT code (4 atoms): 25 s on 16 vCPUs (AMD EPYC)."]}